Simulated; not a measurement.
{"material": "Fm-3m MgSe(100) on Pmc2₁ ScAlN₂(010) [wurtzite (10-10)]", "family": "junctions of semiconductors and insulators", "design": {"substrate": "ScAlN2", "film": "MgSe", "fit": 1}, "method": "One abrupt interface between two stoichiometric slabs in vacuum, at 0 K, with the film strained to the substrate. Indices are on the axes of each space group's standard setting. Each crystal was relaxed beforehand in r²SCAN+rVV10 in VASP. The learned potential PET-MAD ranked its faces and endings, and with D3 chose the arrangement, and but for magnetic metals and some other magnets set the film's thinning and inner displacements and each slab's far face, which DFT holds as they are. r²SCAN+rVV10 in our DFT code (PAW, 480 eV, dipole correction) relaxed up to 6 Å on each side of the interface, and the same atoms of each slab alone, for up to three pairs of endings. The values are those of the pair with the highest work of separation less the cost of its two cuts, which is the potential's less what the bare slabs gain in DFT. Band edges are those of the unstrained bulk crystals in HSE06, plus any spin–orbit shift from r²SCAN in VASP, lined up by the atoms' potentials in each slab's middle, and followed to the interface along any field there.", "check_against_measurements": {"summary": "The valence offsets were compared with published measurements on 103 pairs, whatever face was measured, and the conduction offsets on 40, many of them derived from measured gaps. They were 0.91 and 0.93 eV off (root mean square). Half of the valence offsets were within 0.38 eV, but 19 missed by over 1 eV, and the worst by 3.9 eV. Sorted afterwards, those with a face that is said to be made neutral by a partly filled plane, or with a warning of a field, did no better than predicting no change, and those with a gap of over 6 eV were about 1.2 eV off. The work and the dipole are unchecked. About a fifth of the library was added after this comparison: most of its magnets, ordered alloys and semimetals, every crystal of over 24 atoms, and those with Pr, Nd or a noble gas.", "properties": {"valence offset": {"bar": "missed, with a mean error in a change of 0.92 eV, against a bar of 0.35 and 1.76 for predicting no change", "least_change_taken_as_resolved": "0.95 eV"}, "conduction offset": {"bar": "missed, with a mean error in a change of 0.70 eV, against a bar of 0.35 and 1.42 for predicting no change", "least_change_taken_as_resolved": "0.95 eV"}}}, "known_limit": "Our DFT code often warns that a k-mesh, which is shifted off Γ, lacks the crystal's symmetry. For 107 bulk crystals with that warning, the HSE06 gaps were within 0.1 eV of VASP's. Its effect on the slabs is untested.", "warnings": ["Under this face, ScAlN₂'s ordered cell has planes with unlike shares of Sc and Al, where a random alloy's are alike. So its bare levels and the values belong to this ordering and ending, and needn't be the alloy's.", "ScAlN₂ is a small ordered cell, which stands for a crystal whose mixed atoms are usually disordered. Its gap and band edges may differ from a random one's by a few tenths of an eV.", "Nothing tests how far the two crystals would react in time, or whether this interface could be grown. Other faces, endings or oxygen contents can give very different values."], "caution": "Some of these results are doubtful; see the notes after them.", "substrate": {"formula": "ScAlN2", "space_group": "Pmc2_1", "lattice_lengths_A": [3.322, 5.916, 4.934], "face": "(010)", "cells_in_the_ending": 1, "outer_planes_before_relaxing": "ScN, AlN at 1.0 Å, AlN at 2.8 Å", "on_the_relaxed_bare_face": "each element's outermost atom lies at a depth of 0.0 Å for Sc, 0.0 Å for N and 0.9 Å for Al", "hse06_gap_eV": 4.21, "r2scan_rvv10_gap_without_spin_orbit_coupling_eV": 3.37, "spin_orbit_coupling_included": false, "bare_ionisation_energy_eV": 4.51, "bare_electron_affinity_eV": 0.3}, "film": {"formula": "MgSe", "space_group": "Fm-3m", "lattice_lengths_A": [5.451, 5.451, 5.451], "face": "(100)", "cells_in_the_ending": 1, "outer_planes_before_relaxing": "MgSe, MgSe at 2.7 Å", "on_the_relaxed_bare_face": "each element's outermost atom lies at a depth of 0.0 Å for Se and 0.3 Å for Mg", "note": "The lattice lengths are the unstrained crystal's, and the bare levels the strained film's.", "hse06_gap_eV": 2.54, "r2scan_rvv10_gap_without_spin_orbit_coupling_eV": 2.47, "spin_orbit_coupling_included": true, "bare_ionisation_energy_eV": 5.54, "bare_electron_affinity_eV": 3.0}, "fit": "6 cells of MgSe(100) on 5 of ScAlN₂(010), with [01-3] along [201], in 81.9 Å² and 244 atoms; the film is strained by −3.6% and −4.6% in the plane and +2.6% along its normal", "values": {"valence_offset_eV": -0.1, "conduction_offset_eV": -1.78, "work_of_separation_J_per_m2": 1.39, "shortest_distance_across_A": 2.05, "interface_dipole_eV": 0.92, "alignment": "between types I and II, as the two valence edges are nearly level"}, "standard_errors": {}, "definitions": {"valence_offset_eV": "The film's valence edge less the substrate's.", "conduction_offset_eV": "The film's conduction edge less the substrate's.", "work_of_separation_J_per_m2": "The energy to part the interface into two relaxed slabs, with the film still strained.", "shortest_distance_across_A": "The shortest distance between an atom of the substrate and one of the film.", "interface_dipole_eV": "How far joining raises the film's levels against the substrate's, from where a common vacuum level puts them."}, "search": ["the learned potential PET-MAD, with D3's dispersion, relaxed 32 placings, and has a work of separation of 1.45 J/m² for this one", "ScAlN₂ ends, before relaxing and in one cell of its face, in ScN, AlN at 1.0 Å, AlN at 2.8 Å", "MgSe ends, before relaxing and in one cell of its face, in MgSe, MgSe at 2.7 Å", "ScAlN₂'s indices are on its ordered cell's axes, and its (010) is the (10-10) face of its parent wurtzite"], "other_endings": [], "bonding": "shortest distance across 2.05 Å (Mg–N, the film's atom first); contacts within 1.17 times their covalent radii and 0.7 Å of both atoms' shortest: Mg–N 4.9 per nm² at 2.05–2.07 Å, Se–Sc 9.8 per nm² at 2.74–3.39 Å, Mg–Sc 1.2 per nm² at 3.60 Å", "structure": {"cell_A": [[-6.643, 4.934, 0.0], [-3.322, -9.868, 0.0], [0.0, 0.0, 56.0]], "symbols": "Sc N Al N N Al N Sc Sc N Al N N Al N Sc Sc N Al N N Al N Sc Sc N Al N N Al N Sc Sc N Al N N Al N Sc Sc N Al N N Al N Sc Sc N Al N N Al N Sc Sc N Al N N Al N Sc Sc N Al N N Al N Sc Sc N Al N N Al N Sc Sc N Al N N Al N Sc Sc N Al N N Al N Sc Sc N Al N N Al N Sc Sc N Al N N Al N Sc Sc N Al N N Al N Sc Sc N Al N N Al N Sc Sc N Al N N Al N Sc Sc N Al N N Al N Sc Sc N Al N N Al N Sc Sc N Al N N Al N Sc Mg Se Mg Se Mg Se Mg Se Mg Se Mg Se Mg Se Mg Se Mg Se Mg Se Mg Se Mg Se Mg Se Mg Se Mg Se Mg Se Mg Se Mg Se Mg Se Mg Se Mg Se Mg Se Mg Se Mg Se Mg Se Mg Se Mg Se Mg Se Mg Se Mg Se Mg Se Mg Se Mg Se Mg Se Mg Se Mg Se Mg Se Mg Se Mg Se Mg Se Mg Se Mg Se", "substrate_atoms": 160, "positions_from_the_learned_potential_A": [[-6.65, -4.96, 7.06], [-6.65, -2.07, 7.08], [-4.99, -2.5, 7.92], [-4.99, -4.42, 8.07], [-4.99, -1.96, 9.74], [-4.99, -0.09, 9.86], [-6.65, -4.63, 10.76], [-6.65, -2.46, 10.81], [-6.64, -4.93, 12.88], [-6.64, -2.16, 12.93], [-4.98, -2.56, 13.85], [-4.98, -4.44, 13.97], [-4.98, -1.97, 15.62], [-4.98, -0.09, 15.74], [-6.64, -4.63, 16.67], [-6.64, -2.46, 16.72], [-6.64, -4.93, 18.79], [-6.64, -2.16, 18.84], [-4.98, -2.56, 19.77], [-4.98, -4.44, 19.89], [-4.98, -1.97, 21.54], [-4.98, -0.09, 21.66], [-6.64, -4.63, 22.59], [-6.64, -2.46, 22.63], [-6.64, -4.92, 24.71], [-6.64, -2.17, 24.75], [-4.96, -2.56, 25.66], [-4.98, -4.44, 25.8], [-4.9, -1.97, 27.42], [-4.94, -0.07, 27.49], [-6.63, -4.48, 28.5], [-6.6, -2.22, 28.5], [-6.65, -0.03, 7.06], [-6.65, 2.86, 7.08], [-4.99, 2.43, 7.92], [-4.99, 0.51, 8.07], [-4.99, 2.97, 9.74], [-8.31, -5.02, 9.86], [-6.65, 0.31, 10.76], [-6.65, 2.47, 10.81], [-6.64, 0.0, 12.88], [-6.64, 2.77, 12.93], [-4.98, 2.38, 13.85], [-4.98, 0.5, 13.97], [-4.98, 2.96, 15.62], [-8.3, -5.03, 15.74], [-6.64, 0.31, 16.67], [-6.64, 2.47, 16.72], [-6.64, 0.0, 18.79], [-6.64, 2.77, 18.84], [-4.98, 2.38, 19.77], [-4.98, 0.5, 19.89], [-4.98, 2.96, 21.54], [-8.3, -5.03, 21.66], [-6.64, 0.31, 22.59], [-6.64, 2.47, 22.63], [-6.64, -0.0, 24.69], [-6.66, 2.79, 24.75], [-4.99, 2.4, 25.64], [-4.97, 0.52, 25.72], [-5.01, 2.99, 27.41], [-8.31, -4.99, 27.59], [-6.63, 0.24, 28.3], [-6.65, 2.3, 28.52], [-3.33, -4.96, 7.06], [-3.33, -2.07, 7.08], [-1.67, -2.5, 7.92], [-1.67, -4.42, 8.07], [-1.67, -1.96, 9.74], [-1.67, -0.09, 9.86], [-3.33, -4.63, 10.76], [-3.33, -2.46, 10.81], [-3.32, -4.93, 12.88], [-3.32, -2.16, 12.93], [-1.66, -2.56, 13.85], [-1.66, -4.44, 13.97], [-1.66, -1.97, 15.62], [-1.66, -0.09, 15.74], [-3.32, -4.63, 16.67], [-3.32, -2.46, 16.72], [-3.32, -4.93, 18.79], [-3.32, -2.16, 18.84], [-1.66, -2.56, 19.77], [-1.66, -4.44, 19.89], [-1.66, -1.97, 21.54], [-1.66, -0.09, 21.66], [-3.32, -4.63, 22.59], [-3.32, -2.46, 22.63], [-3.34, -4.95, 24.68], [-3.32, -2.15, 24.73], [-1.68, -2.55, 25.68], [-1.69, -4.43, 25.72], [-1.7, -2.0, 27.48], [-1.7, -0.1, 27.61], [-3.27, -4.62, 28.51], [-3.31, -2.48, 28.66], [-3.33, -0.03, 7.06], [-6.65, -7.01, 7.08], [-4.99, -7.44, 7.92], [-1.67, 0.51, 8.07], [-4.99, -6.9, 9.74], [-4.99, -5.02, 9.86], [-3.33, 0.31, 10.76], [-6.65, -7.4, 10.81], [-3.32, 0.0, 12.88], [-6.64, -7.09, 12.93], [-4.98, -7.49, 13.85], [-1.66, 0.5, 13.97], [-4.98, -6.9, 15.62], [-4.98, -5.03, 15.74], [-3.32, 0.31, 16.67], [-6.64, -7.4, 16.72], [-3.32, 0.0, 18.79], [-6.64, -7.09, 18.84], [-4.98, -7.49, 19.77], [-1.66, 0.5, 19.89], [-4.98, -6.9, 21.54], [-4.98, -5.03, 21.66], [-3.32, 0.31, 22.59], [-6.64, -7.4, 22.63], [-3.3, 0.01, 24.69], [-6.63, -7.08, 24.75], [-4.99, -7.48, 25.7], [-1.67, 0.5, 25.83], [-4.97, -6.85, 27.48], [-4.97, -4.95, 27.61], [-3.37, 0.43, 28.5], [-6.69, -7.29, 28.47], [-6.65, 4.9, 7.06], [-3.33, -7.01, 7.08], [-8.31, -2.5, 7.92], [-8.31, -4.42, 8.07], [-8.31, -1.96, 9.74], [-8.31, -0.09, 9.86], [-3.33, -9.56, 10.76], [-3.33, -7.4, 10.81], [-3.32, -9.86, 12.88], [-3.32, -7.09, 12.93], [-8.3, -2.56, 13.85], [-8.3, -4.44, 13.97], [-8.3, -1.97, 15.62], [-8.3, -0.09, 15.74], [-3.32, -9.56, 16.67], [-3.32, -7.4, 16.72], [-3.32, -9.86, 18.79], [-3.32, -7.09, 18.84], [-8.3, -2.56, 19.77], [-8.3, -4.44, 19.89], [-8.3, -1.97, 21.54], [-8.3, -0.09, 21.66], [-3.32, -9.56, 22.59], [-3.32, -7.4, 22.63], [-3.34, -9.85, 24.72], [-3.33, -7.12, 24.75], [-8.3, -2.57, 25.65], [-8.31, -4.44, 25.8], [-8.33, -1.97, 27.41], [-8.32, -0.07, 27.48], [-3.36, -9.58, 28.51], [-3.29, -7.47, 28.48], [-3.21, -2.27, 48.68], [-4.04, -4.74, 48.94], [-4.04, -4.74, 46.15], [-3.21, -2.27, 46.01], [-3.21, -2.27, 43.26], [-4.04, -4.73, 43.26], [-4.04, -4.73, 40.46], [-3.21, -2.27, 40.46], [-3.21, -2.27, 37.67], [-4.04, -4.73, 37.67], [-4.08, -4.73, 34.8], [-3.22, -2.27, 34.78], [-2.52, -5.01, 30.4], [-4.5, -4.84, 32.03], [-4.87, -7.2, 48.68], [-2.38, 0.2, 48.94], [-2.38, 0.2, 46.15], [-4.87, -7.2, 46.01], [-4.87, -7.2, 43.26], [-2.38, 0.2, 43.26], [-2.38, 0.2, 40.46], [-4.87, -7.2, 40.46], [-4.87, -7.2, 37.67], [-2.38, 0.2, 37.67], [-2.37, 0.21, 34.76], [-4.85, -7.21, 34.92], [-0.07, -0.18, 30.53], [-2.15, 0.36, 32.01], [-6.53, -3.91, 48.68], [-7.36, -6.38, 48.94], [-7.36, -6.38, 46.15], [-6.53, -3.91, 46.01], [-6.53, -3.91, 43.26], [-7.36, -6.38, 43.26], [-7.36, -6.38, 40.46], [-6.53, -3.91, 40.46], [-6.53, -3.91, 37.67], [-7.36, -6.38, 37.67], [-7.43, -6.38, 35.01], [-6.55, -3.91, 34.86], [-4.4, -7.29, 32.37], [-4.6, 3.08, 30.9], [-8.19, -0.62, 48.68], [-9.02, -3.09, 48.94], [-9.03, -3.09, 46.15], [-8.19, -0.63, 46.01], [-8.19, -0.62, 43.26], [-9.02, -3.09, 43.26], [-9.02, -3.09, 40.46], [-8.19, -0.62, 40.46], [-8.19, -0.62, 37.67], [-9.02, -3.09, 37.67], [-8.94, -3.11, 35.08], [-8.22, -0.61, 34.74], [-6.61, -4.52, 30.56], [-8.78, -2.68, 31.03], [-4.87, 1.02, 48.68], [-5.7, -1.45, 48.94], [-5.7, -1.45, 46.15], [-4.87, 1.02, 46.01], [-4.87, 1.02, 43.26], [-5.7, -1.44, 43.26], [-5.7, -1.44, 40.46], [-4.87, 1.02, 40.46], [-4.87, 1.02, 37.67], [-5.7, -1.44, 37.67], [-5.79, -1.41, 35.01], [-4.86, 1.01, 34.77], [-3.31, -2.25, 32.23], [-5.33, -1.69, 30.87], [-6.53, 4.31, 48.68], [-7.36, 1.84, 48.94], [-7.36, 1.84, 46.15], [-6.53, 4.31, 46.01], [-6.53, 4.31, 43.26], [-7.36, 1.85, 43.26], [-7.36, 1.85, 40.46], [-6.53, 4.31, 40.46], [-6.53, 4.31, 37.67], [-7.36, 1.85, 37.67], [-7.3, 1.82, 34.99], [-6.52, 4.32, 34.8], [-4.16, 0.48, 30.42], [-1.31, -2.86, 30.9]], "relaxed_positions_A": [[-6.65, -4.96, 7.06], [-6.65, -2.07, 7.08], [-4.99, -2.5, 7.92], [-4.99, -4.42, 8.07], [-4.99, -1.96, 9.74], [-4.99, -0.09, 9.86], [-6.65, -4.63, 10.76], [-6.65, -2.46, 10.81], [-6.64, -4.93, 12.88], [-6.64, -2.16, 12.93], [-4.98, -2.56, 13.85], [-4.98, -4.44, 13.97], [-4.98, -1.97, 15.62], [-4.98, -0.09, 15.74], [-6.64, -4.63, 16.67], [-6.64, -2.46, 16.72], [-6.64, -4.93, 18.79], [-6.64, -2.16, 18.84], [-4.98, -2.56, 19.77], [-4.98, -4.44, 19.89], [-4.98, -1.97, 21.54], [-4.98, -0.09, 21.66], [-6.64, -4.63, 22.59], [-6.64, -2.46, 22.63], [-6.64, -4.93, 24.71], [-6.64, -2.16, 24.75], [-4.96, -2.57, 25.66], [-4.98, -4.45, 25.8], [-4.9, -1.99, 27.43], [-4.94, -0.08, 27.5], [-6.63, -4.49, 28.51], [-6.6, -2.24, 28.5], [-6.65, -0.03, 7.06], [-6.65, 2.86, 7.08], [-4.99, 2.43, 7.92], [-4.99, 0.51, 8.07], [-4.99, 2.97, 9.74], [-8.31, -5.02, 9.86], [-6.65, 0.31, 10.76], [-6.65, 2.47, 10.81], [-6.64, 0.0, 12.88], [-6.64, 2.77, 12.93], [-4.98, 2.38, 13.85], [-4.98, 0.5, 13.97], [-4.98, 2.96, 15.62], [-8.3, -5.03, 15.74], [-6.64, 0.31, 16.67], [-6.64, 2.47, 16.72], [-6.64, 0.0, 18.79], [-6.64, 2.77, 18.84], [-4.98, 2.38, 19.77], [-4.98, 0.5, 19.89], [-4.98, 2.96, 21.54], [-8.3, -5.03, 21.66], [-6.64, 0.31, 22.59], [-6.64, 2.47, 22.63], [-6.64, 0.0, 24.69], [-6.66, 2.79, 24.75], [-4.99, 2.39, 25.65], [-4.96, 0.51, 25.73], [-5.01, 2.98, 27.42], [-8.31, -4.99, 27.61], [-6.64, 0.24, 28.29], [-6.65, 2.29, 28.52], [-3.33, -4.96, 7.06], [-3.33, -2.07, 7.08], [-1.67, -2.5, 7.92], [-1.67, -4.42, 8.07], [-1.67, -1.96, 9.74], [-1.67, -0.09, 9.86], [-3.33, -4.63, 10.76], [-3.33, -2.46, 10.81], [-3.32, -4.93, 12.88], [-3.32, -2.16, 12.93], [-1.66, -2.56, 13.85], [-1.66, -4.44, 13.97], [-1.66, -1.97, 15.62], [-1.66, -0.09, 15.74], [-3.32, -4.63, 16.67], [-3.32, -2.46, 16.72], [-3.32, -4.93, 18.79], [-3.32, -2.16, 18.84], [-1.66, -2.56, 19.77], [-1.66, -4.44, 19.89], [-1.66, -1.97, 21.54], [-1.66, -0.09, 21.66], [-3.32, -4.63, 22.59], [-3.32, -2.46, 22.63], [-3.34, -4.95, 24.69], [-3.32, -2.14, 24.74], [-1.68, -2.55, 25.68], [-1.69, -4.43, 25.73], [-1.7, -2.01, 27.49], [-1.7, -0.1, 27.62], [-3.28, -4.62, 28.52], [-3.31, -2.48, 28.66], [-3.33, -0.03, 7.06], [-6.65, -7.01, 7.08], [-4.99, -7.44, 7.92], [-1.67, 0.51, 8.07], [-4.99, -6.9, 9.74], [-4.99, -5.02, 9.86], [-3.33, 0.31, 10.76], [-6.65, -7.4, 10.81], [-3.32, 0.0, 12.88], [-6.64, -7.09, 12.93], [-4.98, -7.49, 13.85], [-1.66, 0.5, 13.97], [-4.98, -6.9, 15.62], [-4.98, -5.03, 15.74], [-3.32, 0.31, 16.67], [-6.64, -7.4, 16.72], [-3.32, 0.0, 18.79], [-6.64, -7.09, 18.84], [-4.98, -7.49, 19.77], [-1.66, 0.5, 19.89], [-4.98, -6.9, 21.54], [-4.98, -5.03, 21.66], [-3.32, 0.31, 22.59], [-6.64, -7.4, 22.63], [-3.3, 0.01, 24.69], [-6.63, -7.08, 24.75], [-4.99, -7.49, 25.7], [-1.66, 0.5, 25.83], [-4.97, -6.87, 27.49], [-4.97, -4.96, 27.62], [-3.37, 0.42, 28.5], [-6.69, -7.3, 28.48], [-6.65, 4.9, 7.06], [-3.33, -7.01, 7.08], [-8.31, -2.5, 7.92], [-8.31, -4.42, 8.07], [-8.31, -1.96, 9.74], [-8.31, -0.09, 9.86], [-3.33, -9.56, 10.76], [-3.33, -7.4, 10.81], [-3.32, -9.86, 12.88], [-3.32, -7.09, 12.93], [-8.3, -2.56, 13.85], [-8.3, -4.44, 13.97], [-8.3, -1.97, 15.62], [-8.3, -0.09, 15.74], [-3.32, -9.56, 16.67], [-3.32, -7.4, 16.72], [-3.32, -9.86, 18.79], [-3.32, -7.09, 18.84], [-8.3, -2.56, 19.77], [-8.3, -4.44, 19.89], [-8.3, -1.97, 21.54], [-8.3, -0.09, 21.66], [-3.32, -9.56, 22.59], [-3.32, -7.4, 22.63], [-3.33, -9.86, 24.72], [-3.33, -7.11, 24.75], [-8.3, -2.58, 25.65], [-8.31, -4.45, 25.8], [-8.33, -1.99, 27.42], [-8.33, -0.09, 27.49], [-3.36, -9.57, 28.51], [-3.3, -7.46, 28.49], [-3.21, -2.28, 48.73], [-4.04, -4.75, 48.99], [-4.04, -4.75, 46.2], [-3.21, -2.28, 46.06], [-3.21, -2.28, 43.31], [-4.04, -4.74, 43.31], [-4.04, -4.74, 40.51], [-3.21, -2.28, 40.51], [-3.21, -2.28, 37.72], [-4.04, -4.74, 37.72], [-4.08, -4.74, 34.8], [-3.22, -2.27, 34.82], [-2.53, -5.0, 30.41], [-4.52, -4.84, 32.07], [-4.87, -7.21, 48.73], [-2.38, 0.19, 48.99], [-2.38, 0.19, 46.2], [-4.87, -7.21, 46.06], [-4.87, -7.21, 43.31], [-2.38, 0.19, 43.31], [-2.38, 0.19, 40.51], [-4.87, -7.21, 40.51], [-4.87, -7.21, 37.72], [-2.38, 0.19, 37.72], [-2.37, 0.2, 34.74], [-4.85, -7.22, 34.96], [-0.06, -0.18, 30.53], [-2.14, 0.34, 32.05], [-6.53, -3.92, 48.73], [-7.36, -6.39, 48.99], [-7.37, -6.39, 46.2], [-6.54, -3.92, 46.06], [-6.53, -3.92, 43.31], [-7.36, -6.39, 43.31], [-7.36, -6.39, 40.51], [-6.53, -3.92, 40.51], [-6.53, -3.92, 37.72], [-7.36, -6.39, 37.72], [-7.41, -6.39, 35.04], [-6.55, -3.92, 34.93], [-4.4, -7.3, 32.38], [-4.6, 3.06, 30.91], [-8.19, -0.63, 48.73], [-9.02, -3.1, 48.99], [-9.03, -3.1, 46.2], [-8.2, -0.64, 46.06], [-8.19, -0.63, 43.31], [-9.03, -3.1, 43.31], [-9.03, -3.1, 40.51], [-8.19, -0.63, 40.51], [-8.19, -0.63, 37.72], [-9.03, -3.1, 37.72], [-8.96, -3.11, 35.12], [-8.22, -0.62, 34.81], [-6.62, -4.54, 30.55], [-8.79, -2.67, 31.05], [-4.87, 1.01, 48.73], [-5.7, -1.46, 48.99], [-5.7, -1.46, 46.2], [-4.87, 1.01, 46.06], [-4.87, 1.01, 43.31], [-5.7, -1.45, 43.31], [-5.7, -1.45, 40.51], [-4.87, 1.01, 40.51], [-4.87, 1.01, 37.72], [-5.7, -1.45, 37.72], [-5.78, -1.43, 35.04], [-4.87, 1.0, 34.84], [-3.33, -2.28, 32.25], [-5.32, -1.7, 30.88], [-6.53, 4.3, 48.73], [-7.36, 1.83, 48.99], [-7.37, 1.83, 46.2], [-6.54, 4.3, 46.06], [-6.53, 4.3, 43.31], [-7.36, 1.84, 43.31], [-7.36, 1.84, 40.51], [-6.53, 4.3, 40.51], [-6.53, 4.3, 37.72], [-7.36, 1.84, 37.72], [-7.31, 1.82, 35.02], [-6.52, 4.31, 34.88], [-4.13, 0.45, 30.42], [-1.32, -2.85, 30.92]], "largest_force_eV_per_A": 0.043}, "notes_on_the_results": {"warnings": ["The joined cell has rearranged, moving an atom of Mg in MgSe by 2.1 Å, and another search could end elsewhere."]}, "run_times": ["structure search with the learned potential PET-MAD and D3 (244 atoms): 357 s on 16 vCPUs (AMD EPYC).", "r²SCAN+rVV10 potentials and edges of a bulk crystal in our DFT code, 2 runs (2 to 8 atoms): 4 to 5 s each on 16 vCPUs (AMD EPYC).", "HSE06 band edges of a bulk crystal in our DFT code, 2 runs (2 to 8 atoms): 5 to 6 s each on 16 vCPUs (AMD EPYC).", "r²SCAN+rVV10 relaxation of a slab in our DFT code, 3 runs (84 to 244 atoms): 132 to 1,094 s each on 16 vCPUs (Intel Xeon).", "r²SCAN+rVV10 single point of a slab in our DFT code, 3 runs (84 to 244 atoms): 65 to 407 s each on 16 vCPUs (Intel Xeon)."]}